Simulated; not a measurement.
{"formula": "TcP2O7", "space_group": "P2_1", "property": "effective masses", "method": {"name": "r²SCAN without spin–orbit coupling or phonons, as the bare bands' conductivity masses, averaged over each edge's carriers at 300 K", "program": "The DFT code and BoltzTraP2 26.3.1"}, "notes": ["A carrier's mass is the harmonic mean over directions.", "The distance to the next band is the least at one k-point, among the states within 0.1 eV of the edge.", "The moments are held in their order, which a real crystal may have lost at 300 K. Another order, even of nearly the same energy, can halve or double a heavy mass.", "The remaining notes are on the crystal's structure and ground state.", "r²SCAN can choose the wrong magnetic order, or give one to a crystal that really has none."], "caution": "Some of these results are doubtful; see the notes after them.", "structure": {"cell": {"a": 4.862, "b": 8.048, "c": 7.046, "beta": 106.9}, "sites": [["Tc", "2a", 0.2176, 0, 0.2282], ["P", "2a", 0.2255, 0.7348, 0.6068], ["P", "2a", 0.3949, 0.3145, 0.0072], ["O", "2a", 0.0421, 0.1902, 0.3345], ["O", "2a", 0.141, 0.8379, 0.4202], ["O", "2a", 0.1661, 0.4477, 0.9591], ["O", "2a", 0.2757, 0.14, 0.0113], ["O", "2a", 0.4109, 0.8155, 0.1273], ["O", "2a", 0.4054, 0.5817, 0.595], ["O", "2a", 0.4164, 0.8573, 0.7721]], "relaxed_in": "r²SCAN", "starting_structure": "a guess, made by putting other elements into another crystal's structure, and relaxing or resizing it with learned potentials"}, "values": {"electron_mass_mₑ": 6.9, "electron_masses_by_direction_mₑ": {"at 6° from [10−1]": 4.8, "along b": 5.4, "at 15° from [101]": 26}, "electron_density_of_states_mass_mₑ": 5.2, "effective_density_of_conduction_states_at_300_K_per_cm3": 3e+20, "distance_to_the_next_conduction_band_of_its_spin_eV": 0.01, "hole_mass_mₑ": 7.1, "hole_masses_by_direction_mₑ": {"at 10° from a": 4.3, "along b": 7.6, "at 10° from the normal to the ab plane": 17}, "hole_density_of_states_mass_mₑ": 6.9, "effective_density_of_valence_states_at_300_K_per_cm3": 4.6e+20, "distance_to_the_next_valence_band_of_its_spin_eV": 0.0}, "ground_state": {"method": "r²SCAN", "program": "dft", "energy_above_hull_meV_per_atom": 0, "magnetic_order": "antiferromagnetic"}, "notes_on_the_results": {"notes": ["The magnetic cell is twice as large as the crystal's primitive cell. That folds the bands, so the next band can be the same one, brought from another wavevector.", "The remaining notes are on the crystal's structure and ground state.", "Without a U, the gap in r²SCAN of a compound with moments on an open d shell can be several times too narrow."], "on_the_method": {"known_error": "We have no test on magnets or on bands as narrow as its electrons' and holes', whose masses depend strongly on the functional, and whose real carriers often hop as small polarons."}}, "run_times": {"this_property": ["r²SCAN single point with band energies, 5 runs (40 atoms, 72 k-points, spin-polarised): from 53 s (bands at 40 k-points) to 11 min (bands at 320 k-points) on 16 vCPUs, summing to 26 min.", "BoltzTraP2, band interpolation and Boltzmann transport (40 atoms, 24 bands, 311 irreducible k-points): 7 s on 4 vCPUs (AMD EPYC).", "Together these used 7.0 vCPU-hours."]}}